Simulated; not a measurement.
{"material": "R-3 MgTiO₃(10-14) on C222₁ BaNb₂O₆(010)", "family": "junctions of semiconductors and insulators", "design": {"substrate": "BaNb2O6", "film": "MgTiO3", "fit": 1}, "method": "One abrupt interface between two stoichiometric slabs in vacuum, at 0 K, with the film strained to the substrate. Indices are on the axes of each space group's standard setting. Each crystal was relaxed beforehand in r²SCAN+rVV10 in VASP. The learned potential PET-MAD ranked its faces and endings, and with D3 chose the arrangement, and but for magnetic metals and some other magnets set the film's thinning and inner displacements and each slab's far face, which DFT holds as they are. r²SCAN+rVV10 in our DFT code (PAW, 480 eV, dipole correction) relaxed up to 6 Å on each side of the interface, and the same atoms of each slab alone, for up to three pairs of endings. The values are those of the pair with the highest work of separation less the cost of its two cuts, which is the potential's less what the bare slabs gain in DFT. Band edges are those of the unstrained bulk crystals in HSE06, plus any spin–orbit shift from r²SCAN in VASP, lined up by the atoms' potentials in each slab's middle, and followed to the interface along any field there.", "check_against_measurements": {"summary": "The valence offsets were compared with published measurements on 103 pairs, whatever face was measured, and the conduction offsets on 40, many of them derived from measured gaps. They were 0.91 and 0.93 eV off (root mean square). Half of the valence offsets were within 0.38 eV, but 19 missed by over 1 eV, and the worst by 3.9 eV. Sorted afterwards, those with a face that is said to be made neutral by a partly filled plane, or with a warning of a field, did no better than predicting no change, and those with a gap of over 6 eV were about 1.2 eV off. The work and the dipole are unchecked. About a fifth of the library was added after this comparison: most of its magnets, ordered alloys and semimetals, every crystal of over 24 atoms, and those with Pr, Nd or a noble gas.", "properties": {"valence offset": {"bar": "missed, with a mean error in a change of 0.92 eV, against a bar of 0.35 and 1.76 for predicting no change", "least_change_taken_as_resolved": "0.95 eV"}, "conduction offset": {"bar": "missed, with a mean error in a change of 0.70 eV, against a bar of 0.35 and 1.42 for predicting no change", "least_change_taken_as_resolved": "0.95 eV"}}}, "known_limit": "Our DFT code often warns that a k-mesh, which is shifted off Γ, lacks the crystal's symmetry. For 107 bulk crystals with that warning, the HSE06 gaps were within 0.1 eV of VASP's. Its effect on the slabs is untested.", "warnings": ["Only those faces of BaNb₂O₆ that have small cells were tried, so it may have one of lower energy.", "Nothing tests how far the two crystals would react in time, or whether this interface could be grown. Other faces, endings or oxygen contents can give very different values."], "caution": "Some of these results are doubtful; see the notes after them.", "substrate": {"formula": "BaNb2O6", "space_group": "C222_1", "lattice_lengths_A": [7.748, 12.237, 10.291], "face": "(010)", "cells_in_the_ending": 1, "outer_planes_before_relaxing": "O₂, BaO₂ at 0.9 Å, BaNb₄O₂ at 1.6 Å, O₂ at 2.0 Å (the cut goes through a plane of O₄, and leaves it partly filled, with O₂)", "on_the_relaxed_bare_face": "each element's outermost atom lies at a depth of 0.0 Å for O, 1.1 Å for Ba and 1.4 Å for Nb", "hse06_gap_eV": 4.34, "r2scan_rvv10_gap_without_spin_orbit_coupling_eV": 3.36, "spin_orbit_coupling_included": true, "bare_ionisation_energy_eV": 7.89, "bare_electron_affinity_eV": 3.55}, "film": {"formula": "MgTiO3", "space_group": "R-3", "lattice_lengths_A": [5.045, 5.045, 13.805], "face": "(10-14)", "cells_in_the_ending": 1, "outer_planes_before_relaxing": "O, O₂ at 0.7 Å, MgTi at 1.1 Å, MgTi at 1.5 Å (the cut goes through a plane of O₂, and leaves it partly filled, with O)", "on_the_relaxed_bare_face": "each element's outermost atom lies at a depth of 0.0 Å for O, 1.0 Å for Ti and 1.1 Å for Mg", "note": "The lattice lengths are the unstrained crystal's, and the bare levels the strained film's.", "hse06_gap_eV": 5.27, "r2scan_rvv10_gap_without_spin_orbit_coupling_eV": 4.02, "spin_orbit_coupling_included": false, "bare_ionisation_energy_eV": 8.37, "bare_electron_affinity_eV": 3.1}, "fit": "2 cells of MgTiO₃(10-14) on 1 of BaNb₂O₆(010), with [20-2-1] along [100], in 79.7 Å² and 248 atoms; the film is strained by +4.4% and +2.0% in the plane and −2.1% along its normal", "values": {"valence_offset_eV": -0.52, "conduction_offset_eV": 0.4, "work_of_separation_J_per_m2": 1.23, "shortest_distance_across_A": 1.97, "interface_dipole_eV": -0.05, "alignment": "straddling (type I), with the lower conduction edge in BaNb₂O₆ and the higher valence edge in BaNb₂O₆"}, "standard_errors": {}, "definitions": {"valence_offset_eV": "The film's valence edge less the substrate's.", "conduction_offset_eV": "The film's conduction edge less the substrate's.", "work_of_separation_J_per_m2": "The energy to part the interface into two relaxed slabs, with the film still strained.", "shortest_distance_across_A": "The shortest distance between an atom of the substrate and one of the film.", "interface_dipole_eV": "How far joining raises the film's levels against the substrate's, from where a common vacuum level puts them."}, "search": ["the learned potential PET-MAD, with D3's dispersion, relaxed 32 placings, and has a work of separation of 1.29 J/m² for this one", "BaNb₂O₆ ends, before relaxing and in one cell of its face, in O₂, BaO₂ at 0.9 Å, BaNb₄O₂ at 1.6 Å, O₂ at 2.0 Å (the cut goes through a plane of O₄, and leaves it partly filled, with O₂)", "MgTiO₃ ends, before relaxing and in one cell of its face, in O, O₂ at 0.7 Å, MgTi at 1.1 Å, MgTi at 1.5 Å (the cut goes through a plane of O₂, and leaves it partly filled, with O)"], "other_endings": [], "bonding": "shortest distance across 1.97 Å (Mg–O, the film's atom first); contacts within 1.17 times their covalent radii and 0.7 Å of both atoms' shortest: Mg–O 6.3 per nm² at 1.97–2.32 Å, Ti–O 2.5 per nm² at 2.04–2.23 Å, O–Nb 3.8 per nm² at 2.08–2.24 Å, O–Ba 6.3 per nm² at 2.59–3.13 Å, Ti–Ba 1.3 per nm² at 3.47 Å", "structure": {"cell_A": [[7.748, 0.0, 0.0], [0.0, 10.291, 0.0], [0.0, 0.0, 50.4]], "symbols": "O O Ba O O O O Ba Nb Nb Nb Nb O O O O O O O O O O O O Nb Nb Nb Nb Ba O O O O Ba O O O O Ba O O O O Ba Nb Nb Nb Nb O O O O O O O O O O O O Nb Nb Nb Nb Ba O O O O Ba O O O O Ba O O O O Ba Nb Nb Nb Nb O O O O O O O O O O O O Nb Nb Nb Nb Ba O O O O Ba O O O O O Mg Ti Ti Mg O O O O O O Mg Ti Ti Mg O O O O O O Mg Ti Ti Mg O O O O O O Mg Ti Ti Mg O O O O O O Mg Ti Ti Mg O O O O O O Mg Ti Ti Mg O O O O O O Mg Ti Ti Mg O O O O O O Mg Ti Ti Mg O O O O O O Mg Ti Ti Mg O O O O O O Mg Ti Ti Mg O O O O O O Mg Ti Ti Mg O O O O O O Mg Ti Ti Mg O O O O O O Mg Ti Ti Mg O O O O O O Mg Ti Ti Mg O O O", "substrate_atoms": 108, "positions_from_the_learned_potential_A": [[2.14, 5.66, 6.81], [5.61, 9.77, 6.81], [3.87, 7.71, 7.98], [1.72, 2.68, 7.98], [6.03, 2.46, 7.97], [7.62, 4.85, 8.21], [0.12, 0.29, 8.21], [0.0, 7.72, 8.68], [1.81, 0.95, 8.73], [5.94, 4.18, 8.73], [2.05, 4.62, 8.23], [5.69, 0.52, 8.23], [3.74, 0.78, 8.34], [4.0, 4.36, 8.36], [2.17, 9.2, 9.38], [5.58, 6.23, 9.38], [2.16, 6.31, 9.37], [5.58, 9.12, 9.36], [1.72, 1.23, 10.55], [6.03, 3.91, 10.55], [1.78, 4.02, 10.5], [5.97, 1.12, 10.49], [7.74, 6.29, 11.07], [0.01, 9.15, 11.08], [1.89, 9.38, 11.3], [5.86, 6.06, 11.3], [2.04, 5.71, 11.25], [5.71, 9.73, 11.25], [3.88, 2.57, 11.64], [3.86, 9.98, 11.54], [3.89, 5.45, 11.55], [2.24, 7.7, 12.04], [5.51, 7.74, 12.04], [0.0, 2.57, 12.13], [6.25, 5.15, 13.02], [1.5, 0.0, 13.02], [1.46, 5.15, 13.02], [6.29, 0.0, 13.02], [0.0, 7.72, 13.9], [5.52, 2.58, 13.98], [2.23, 2.57, 13.98], [3.88, 4.8, 14.47], [3.87, 0.35, 14.47], [3.87, 7.72, 14.58], [5.66, 0.75, 14.71], [2.09, 4.4, 14.71], [5.94, 4.35, 14.76], [1.81, 0.79, 14.76], [0.01, 1.2, 14.97], [7.74, 3.95, 14.97], [6.06, 9.17, 15.47], [1.69, 6.26, 15.47], [6.06, 6.26, 15.5], [1.68, 9.17, 15.5], [5.56, 1.12, 16.65], [2.19, 4.03, 16.65], [5.56, 4.03, 16.68], [2.19, 1.12, 16.68], [3.87, 6.34, 17.18], [3.88, 9.09, 17.18], [5.69, 9.5, 17.38], [2.06, 5.94, 17.38], [5.96, 5.89, 17.44], [1.79, 9.54, 17.44], [0.0, 2.57, 17.57], [7.74, 9.94, 17.68], [0.0, 5.49, 17.68], [6.1, 7.72, 18.16], [1.65, 7.72, 18.16], [3.87, 2.57, 18.25], [2.37, 5.15, 19.13], [5.38, 0.0, 19.13], [5.33, 5.15, 19.13], [2.42, 0.0, 19.13], [3.83, 7.78, 20.17], [1.62, 2.58, 20.08], [6.09, 2.56, 20.31], [7.7, 4.81, 20.58], [7.69, 0.34, 20.59], [7.72, 7.79, 20.38], [1.75, 0.79, 20.8], [5.66, 4.35, 20.88], [1.77, 4.49, 20.82], [5.66, 0.67, 20.99], [3.85, 1.09, 21.06], [3.84, 3.94, 21.04], [2.01, 9.22, 21.63], [5.59, 6.39, 21.56], [2.22, 6.23, 21.55], [5.61, 9.28, 22.05], [1.74, 1.14, 22.73], [5.96, 4.27, 22.8], [1.71, 4.16, 22.75], [5.98, 1.25, 22.84], [0.13, 7.01, 22.78], [0.09, 9.61, 24.09], [1.95, 9.56, 23.56], [6.31, 6.25, 23.35], [1.86, 5.97, 23.61], [5.77, 9.91, 24.06], [3.88, 2.75, 23.49], [3.79, 0.03, 24.1], [3.62, 5.52, 24.18], [2.52, 7.75, 23.52], [5.78, 7.68, 24.47], [0.03, 2.69, 23.95], [7.67, 5.29, 24.46], [6.32, 1.07, 25.26], [4.78, 4.08, 43.59], [2.09, 3.23, 42.9], [5.88, 6.85, 42.94], [7.61, 2.65, 42.46], [3.85, 7.89, 42.63], [5.39, 5.23, 42.33], [1.68, 5.04, 42.07], [3.51, 6.02, 42.02], [7.25, 4.52, 41.98], [4.4, 3.59, 41.12], [0.7, 6.66, 41.05], [5.67, 5.82, 40.27], [1.65, 4.24, 40.22], [3.58, 5.13, 39.98], [7.37, 5.12, 40.01], [1.28, 2.54, 39.56], [5.14, 7.7, 39.55], [7.05, 3.41, 39.3], [2.99, 6.98, 39.26], [0.26, 6.14, 38.54], [4.21, 4.09, 38.37], [1.49, 3.21, 37.62], [5.18, 6.81, 37.63], [7.08, 2.52, 37.33], [3.21, 7.68, 37.33], [4.83, 5.1, 36.91], [0.96, 5.12, 36.9], [2.86, 5.97, 36.61], [6.55, 4.42, 36.62], [3.84, 3.55, 35.87], [0.04, 6.66, 35.72], [5.07, 5.79, 34.97], [1.01, 4.24, 34.98], [2.91, 5.09, 34.68], [6.79, 5.1, 34.67], [0.66, 2.53, 34.26], [4.54, 7.69, 34.25], [6.44, 3.4, 33.96], [2.38, 6.99, 33.97], [7.41, 6.12, 33.22], [3.62, 4.09, 33.07], [0.9, 3.21, 32.32], [4.59, 6.81, 32.33], [6.49, 2.52, 32.03], [2.62, 7.68, 32.02], [4.24, 5.1, 31.61], [0.37, 5.12, 31.6], [2.27, 5.97, 31.3], [5.96, 4.42, 31.32], [3.23, 3.56, 30.58], [7.15, 6.65, 30.37], [4.46, 5.8, 29.67], [0.39, 4.25, 29.64], [2.32, 5.11, 29.38], [6.17, 5.1, 29.34], [0.03, 2.53, 28.97], [3.97, 7.68, 28.96], [5.83, 3.37, 28.69], [1.72, 6.96, 28.65], [6.74, 6.08, 27.82], [3.0, 4.12, 27.78], [0.19, 3.18, 26.98], [3.94, 6.8, 26.97], [5.84, 2.4, 26.78], [2.03, 7.66, 26.82], [3.67, 5.04, 26.15], [0.01, 5.09, 26.42], [1.7, 6.17, 25.85], [5.22, 4.18, 25.95], [2.38, 3.64, 25.4], [4.78, 9.23, 43.59], [2.09, 8.38, 42.9], [5.88, 1.71, 42.94], [7.61, 7.79, 42.46], [3.85, 2.74, 42.63], [5.39, 0.08, 42.33], [1.68, 10.19, 42.07], [3.51, 0.87, 42.02], [7.25, 9.66, 41.98], [4.4, 8.73, 41.12], [0.7, 1.51, 41.05], [5.67, 0.68, 40.27], [1.65, 9.38, 40.22], [3.58, 10.28, 39.98], [7.37, 10.27, 40.01], [1.28, 7.68, 39.56], [5.14, 2.56, 39.55], [7.05, 8.55, 39.3], [2.99, 1.84, 39.26], [0.26, 0.99, 38.54], [4.21, 9.23, 38.37], [1.49, 8.36, 37.62], [5.18, 1.67, 37.63], [7.08, 7.66, 37.33], [3.21, 2.53, 37.33], [4.83, 10.25, 36.91], [0.96, 10.26, 36.9], [2.86, 0.83, 36.61], [6.55, 9.57, 36.62], [3.84, 8.69, 35.87], [0.04, 1.51, 35.72], [5.07, 0.64, 34.97], [1.01, 9.38, 34.98], [2.91, 10.24, 34.68], [6.79, 10.25, 34.67], [0.66, 7.68, 34.26], [4.54, 2.54, 34.25], [6.44, 8.54, 33.96], [2.38, 1.85, 33.97], [7.41, 0.98, 33.22], [3.62, 9.23, 33.07], [0.9, 8.36, 32.32], [4.59, 1.67, 32.33], [6.49, 7.66, 32.03], [2.62, 2.53, 32.02], [4.24, 10.25, 31.61], [0.37, 10.26, 31.6], [2.27, 0.83, 31.3], [5.96, 9.57, 31.32], [3.24, 8.69, 30.58], [7.18, 1.51, 30.42], [4.47, 0.67, 29.68], [0.4, 9.37, 29.68], [2.31, 10.26, 29.42], [6.17, 10.25, 29.37], [7.73, 7.72, 28.93], [3.92, 2.58, 28.96], [5.83, 8.53, 28.68], [1.75, 1.85, 28.72], [6.85, 0.93, 27.94], [3.02, 9.25, 27.85], [0.17, 8.32, 27.03], [3.92, 1.67, 27.01], [5.79, 7.67, 26.64], [2.04, 2.59, 26.81], [3.5, 10.22, 26.33], [0.01, 10.24, 26.3], [1.68, 1.01, 25.91], [5.13, 9.44, 26.05], [2.25, 8.95, 25.54]], "relaxed_positions_A": [[2.14, 5.66, 6.81], [5.61, 9.77, 6.81], [3.87, 7.71, 7.98], [1.72, 2.68, 7.98], [6.03, 2.46, 7.97], [7.62, 4.85, 8.21], [0.12, 0.29, 8.21], [0.0, 7.72, 8.68], [1.81, 0.95, 8.73], [5.94, 4.18, 8.73], [2.05, 4.62, 8.23], [5.69, 0.52, 8.23], [3.74, 0.78, 8.34], [4.0, 4.36, 8.36], [2.17, 9.2, 9.38], [5.58, 6.23, 9.38], [2.16, 6.31, 9.37], [5.58, 9.12, 9.36], [1.72, 1.23, 10.55], [6.03, 3.91, 10.55], [1.78, 4.02, 10.5], [5.97, 1.12, 10.49], [7.74, 6.29, 11.07], [0.01, 9.15, 11.08], [1.89, 9.38, 11.3], [5.86, 6.06, 11.3], [2.04, 5.71, 11.25], [5.71, 9.73, 11.25], [3.88, 2.57, 11.64], [3.86, 9.98, 11.54], [3.89, 5.45, 11.55], [2.24, 7.7, 12.04], [5.51, 7.74, 12.04], [0.0, 2.57, 12.13], [6.25, 5.15, 13.02], [1.5, 0.0, 13.02], [1.46, 5.15, 13.02], [6.29, 0.0, 13.02], [0.0, 7.72, 13.9], [5.52, 2.58, 13.98], [2.23, 2.57, 13.98], [3.88, 4.8, 14.47], [3.87, 0.35, 14.47], [3.87, 7.72, 14.58], [5.66, 0.75, 14.71], [2.09, 4.4, 14.71], [5.94, 4.35, 14.76], [1.81, 0.79, 14.76], [0.01, 1.2, 14.97], [7.74, 3.95, 14.97], [6.06, 9.17, 15.47], [1.69, 6.26, 15.47], [6.06, 6.26, 15.5], [1.68, 9.17, 15.5], [5.56, 1.12, 16.65], [2.19, 4.03, 16.65], [5.56, 4.03, 16.68], [2.19, 1.12, 16.68], [3.87, 6.34, 17.18], [3.88, 9.09, 17.18], [5.69, 9.5, 17.38], [2.06, 5.94, 17.38], [5.96, 5.89, 17.44], [1.79, 9.54, 17.44], [0.0, 2.57, 17.57], [7.74, 9.94, 17.68], [0.0, 5.49, 17.68], [6.1, 7.72, 18.16], [1.65, 7.72, 18.16], [3.87, 2.57, 18.25], [2.37, 5.15, 19.13], [5.38, 0.0, 19.13], [5.33, 5.15, 19.13], [2.42, 0.0, 19.13], [3.82, 7.77, 20.2], [1.64, 2.57, 20.1], [6.07, 2.56, 20.28], [7.7, 4.81, 20.59], [7.69, 0.34, 20.61], [7.72, 7.79, 20.39], [1.75, 0.79, 20.82], [5.66, 4.34, 20.88], [1.77, 4.5, 20.83], [5.66, 0.66, 20.99], [3.85, 1.09, 21.08], [3.85, 3.95, 21.06], [2.02, 9.22, 21.65], [5.59, 6.39, 21.57], [2.22, 6.22, 21.56], [5.59, 9.27, 22.03], [1.73, 1.14, 22.75], [5.98, 4.26, 22.8], [1.71, 4.15, 22.76], [5.99, 1.24, 22.84], [0.11, 7.01, 22.78], [0.09, 9.61, 24.12], [1.95, 9.57, 23.58], [6.3, 6.25, 23.35], [1.85, 5.96, 23.64], [5.77, 9.91, 24.07], [3.89, 2.76, 23.5], [3.79, 0.04, 24.12], [3.62, 5.54, 24.19], [2.47, 7.74, 23.54], [5.78, 7.71, 24.45], [0.04, 2.68, 23.98], [7.67, 5.3, 24.48], [6.3, 1.09, 25.27], [4.77, 4.08, 43.61], [2.08, 3.23, 42.91], [5.87, 6.85, 42.96], [7.61, 2.65, 42.48], [3.84, 7.89, 42.65], [5.38, 5.23, 42.35], [1.68, 5.05, 42.09], [3.5, 6.02, 42.04], [7.24, 4.52, 41.99], [4.4, 3.59, 41.14], [0.69, 6.66, 41.07], [5.67, 5.83, 40.29], [1.64, 4.24, 40.23], [3.57, 5.13, 40.0], [7.36, 5.12, 40.03], [1.28, 2.54, 39.57], [5.13, 7.7, 39.57], [7.04, 3.41, 39.32], [2.99, 6.98, 39.28], [0.25, 6.14, 38.56], [4.2, 4.09, 38.39], [1.49, 3.22, 37.64], [5.17, 6.81, 37.65], [7.07, 2.52, 37.35], [3.21, 7.68, 37.34], [4.82, 5.11, 36.93], [0.95, 5.12, 36.92], [2.86, 5.97, 36.63], [6.54, 4.42, 36.64], [3.83, 3.55, 35.89], [0.03, 6.66, 35.74], [5.06, 5.79, 34.99], [1.0, 4.24, 34.99], [2.9, 5.09, 34.7], [6.78, 5.11, 34.69], [0.65, 2.53, 34.28], [4.53, 7.69, 34.27], [6.43, 3.4, 33.97], [2.37, 7.0, 33.99], [7.41, 6.12, 33.23], [3.61, 4.09, 33.08], [0.89, 3.22, 32.33], [4.58, 6.81, 32.34], [6.48, 2.52, 32.05], [2.61, 7.68, 32.04], [4.23, 5.11, 31.63], [0.36, 5.12, 31.62], [2.26, 5.97, 31.32], [5.95, 4.42, 31.33], [3.22, 3.56, 30.6], [7.14, 6.65, 30.38], [4.46, 5.8, 29.68], [0.38, 4.25, 29.66], [2.31, 5.11, 29.4], [6.17, 5.11, 29.35], [0.02, 2.53, 28.98], [3.97, 7.69, 28.97], [5.82, 3.38, 28.7], [1.71, 6.97, 28.66], [6.74, 6.09, 27.83], [2.99, 4.13, 27.79], [0.19, 3.18, 27.0], [3.95, 6.8, 26.99], [5.83, 2.41, 26.78], [2.03, 7.67, 26.84], [3.66, 5.05, 26.17], [0.02, 5.09, 26.44], [1.71, 6.17, 25.86], [5.21, 4.19, 25.95], [2.37, 3.65, 25.41], [4.77, 9.23, 43.61], [2.08, 8.38, 42.91], [5.87, 1.71, 42.96], [7.61, 7.8, 42.48], [3.84, 2.75, 42.65], [5.38, 0.08, 42.35], [1.68, 10.19, 42.09], [3.5, 0.87, 42.04], [7.24, 9.67, 41.99], [4.4, 8.73, 41.14], [0.69, 1.52, 41.07], [5.67, 0.68, 40.29], [1.64, 9.39, 40.23], [3.57, 10.28, 40.0], [7.36, 10.27, 40.03], [1.28, 7.68, 39.57], [5.13, 2.56, 39.57], [7.04, 8.56, 39.32], [2.99, 1.84, 39.28], [0.25, 0.99, 38.56], [4.2, 9.24, 38.39], [1.49, 8.36, 37.64], [5.17, 1.67, 37.65], [7.07, 7.67, 37.35], [3.21, 2.53, 37.34], [4.82, 10.25, 36.93], [0.95, 10.26, 36.92], [2.86, 0.83, 36.63], [6.54, 9.57, 36.64], [3.83, 8.7, 35.89], [0.03, 1.52, 35.74], [5.06, 0.64, 34.99], [1.0, 9.39, 34.99], [2.9, 10.24, 34.7], [6.78, 10.25, 34.69], [0.65, 7.68, 34.28], [4.53, 2.55, 34.27], [6.43, 8.55, 33.97], [2.37, 1.85, 33.99], [7.41, 0.98, 33.23], [3.61, 9.24, 33.08], [0.89, 8.36, 32.33], [4.58, 1.67, 32.34], [6.48, 7.67, 32.05], [2.61, 2.53, 32.04], [4.23, 10.25, 31.63], [0.36, 10.26, 31.62], [2.26, 0.83, 31.32], [5.95, 9.57, 31.33], [3.24, 8.7, 30.59], [7.17, 1.51, 30.44], [4.46, 0.68, 29.69], [0.39, 9.38, 29.69], [2.3, 10.26, 29.44], [6.17, 10.26, 29.39], [7.72, 7.73, 28.95], [3.93, 2.58, 28.98], [5.82, 8.54, 28.7], [1.74, 1.85, 28.73], [6.83, 0.94, 27.95], [3.02, 9.25, 27.86], [0.17, 8.34, 27.03], [3.91, 1.67, 27.02], [5.79, 7.67, 26.65], [2.05, 2.58, 26.82], [3.51, 10.22, 26.34], [-0.03, 10.26, 26.34], [1.67, 1.0, 25.92], [5.15, 9.45, 26.06], [2.28, 8.94, 25.54]], "largest_force_eV_per_A": 0.068}, "notes_on_the_results": {"warnings": ["BaNb₂O₆'s bare levels, and so the dipole, are those of its partly filled plane, and may be far from a real surface's. So may the line-up, where the crystals hardly bond.", "MgTiO₃'s bare levels, and so the dipole, are those of its partly filled plane, and may be far from a real surface's. So may the line-up, where the crystals hardly bond.", "The joined cell has rearranged, moving an atom of O in BaNb₂O₆ by 1.7 Å, and another search could end elsewhere.", "The crystals have begun to react or mix, and the values include that. These atoms have lost at least half of their shortest bonds to their own crystal, and are bonded to the other: 1 O of BaNb₂O₆ (from Nb to Ti)."]}, "run_times": ["structure search with the learned potential PET-MAD and D3 (248 atoms): 575 s on 16 vCPUs (Intel Xeon).", "r²SCAN+rVV10 potentials and edges of a bulk crystal in our DFT code, 2 runs (10 to 36 atoms): 5 to 14 s each on 16 vCPUs (AMD EPYC).", "HSE06 band edges of a bulk crystal in our DFT code (36 atoms): 18 s on 60 vCPUs (AMD EPYC).", "HSE06 band edges of a bulk crystal in our DFT code (10 atoms): 7 s on 16 vCPUs (AMD EPYC).", "r²SCAN+rVV10 relaxation of a slab in our DFT code, 3 runs (108 to 248 atoms): 103 to 853 s each on 16 vCPUs (AMD EPYC, Intel Xeon).", "r²SCAN+rVV10 single point of a slab in our DFT code, 3 runs (108 to 248 atoms): 84 to 366 s each on 16 vCPUs (AMD EPYC, Intel Xeon)."]}